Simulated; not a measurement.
{"material": "P2₁/c HfO₂(10-1) on Pnma SrGd₂O₄(001)", "family": "junctions of semiconductors and insulators", "design": {"substrate": "SrGd2O4", "film": "HfO2", "fit": 1}, "method": "One abrupt interface between two stoichiometric slabs in vacuum, at 0 K, with the film strained to the substrate. Indices are on the axes of each space group's standard setting. Each crystal was relaxed beforehand in r²SCAN+rVV10 in VASP. The learned potential PET-MAD ranked its faces and endings, and with D3 chose the arrangement, and but for magnetic metals and some other magnets set the film's thinning and inner displacements and each slab's far face, which DFT holds as they are. r²SCAN+rVV10 in our DFT code (PAW, 480 eV, dipole correction) relaxed up to 6 Å on each side of the interface, and the same atoms of each slab alone, for up to three pairs of endings. The values are those of the pair with the highest work of separation less the cost of its two cuts, which is the potential's less what the bare slabs gain in DFT. Band edges are those of the unstrained bulk crystals in HSE06, plus any spin–orbit shift from r²SCAN in VASP, lined up by the atoms' potentials in each slab's middle, and followed to the interface along any field there.", "check_against_measurements": {"summary": "The valence offsets were compared with published measurements on 103 pairs, whatever face was measured, and the conduction offsets on 40, many of them derived from measured gaps. They were 0.91 and 0.93 eV off (root mean square). Half of the valence offsets were within 0.38 eV, but 19 missed by over 1 eV, and the worst by 3.9 eV. Sorted afterwards, those with a face that is said to be made neutral by a partly filled plane, or with a warning of a field, did no better than predicting no change, and those with a gap of over 6 eV were about 1.2 eV off. The work and the dipole are unchecked. About a fifth of the library was added after this comparison: most of its magnets, ordered alloys and semimetals, every crystal of over 24 atoms, and those with Pr, Nd or a noble gas.", "properties": {"valence offset": {"bar": "missed, with a mean error in a change of 0.92 eV, against a bar of 0.35 and 1.76 for predicting no change", "least_change_taken_as_resolved": "0.95 eV"}, "conduction offset": {"bar": "missed, with a mean error in a change of 0.70 eV, against a bar of 0.35 and 1.42 for predicting no change", "least_change_taken_as_resolved": "0.95 eV"}}}, "known_limit": "Where our DFT code holds a lanthanide's 4f shell in the core, it uses pslibrary's PAW files with an added f projector. That projector was set by agreement with VASP, so a repeat in VASP isn't wholly independent.", "warnings": ["The 4f electrons of Gd are held in the core, as for a trivalent atom, by pslibrary's PAW files with an added f projector that was set by agreement with VASP.", "Only those faces of SrGd₂O₄ that have small cells were tried, so it may have one of lower energy.", "Nothing tests how far the two crystals would react in time, or whether this interface could be grown. Other faces, endings or oxygen contents can give very different values."], "caution": "Some of these results are doubtful; see the notes after them.", "substrate": {"formula": "SrGd2O4", "space_group": "Pnma", "lattice_lengths_A": [10.054, 3.45, 11.98], "face": "(001)", "cells_in_the_ending": 1, "outer_planes_before_relaxing": "O, O at 0.4 Å, Sr at 0.8 Å, Gd₂ at 1.3 Å", "on_the_relaxed_bare_face": "each element's outermost atom lies at a depth of 0.0 Å for O, 0.8 Å for Sr and 0.9 Å for Gd", "hse06_gap_eV": 5.09, "r2scan_rvv10_gap_without_spin_orbit_coupling_eV": 4.07, "spin_orbit_coupling_included": true, "bare_ionisation_energy_eV": 6.23, "bare_electron_affinity_eV": 1.14}, "film": {"formula": "HfO2", "space_group": "P2_1/c", "lattice_lengths_A": [5.093, 5.17, 5.267], "face": "(10-1)", "cells_in_the_ending": 1, "outer_planes_before_relaxing": "O, HfO at 0.7 Å, HfO at 1.1 Å, O₂ at 1.9 Å (the cut goes through a plane of O₂, and leaves it partly filled, with O)", "on_the_relaxed_bare_face": "each element's outermost atom lies at a depth of 0.0 Å for O and 0.9 Å for Hf", "note": "The lattice lengths are the unstrained crystal's, and the bare levels the strained film's.", "hse06_gap_eV": 5.67, "r2scan_rvv10_gap_without_spin_orbit_coupling_eV": 4.57, "spin_orbit_coupling_included": true, "bare_ionisation_energy_eV": 7.42, "bare_electron_affinity_eV": 1.75}, "fit": "2 cells of HfO₂(10-1) on 2 of SrGd₂O₄(001), with [101] along [010], in 69.4 Å² and 232 atoms; the film is strained by +3.0% and −2.8% in the plane and +0.4% along its normal", "values": {"valence_offset_eV": -0.0, "conduction_offset_eV": 0.57, "work_of_separation_J_per_m2": 1.74, "shortest_distance_across_A": 2.04, "interface_dipole_eV": 1.19, "alignment": "between types I and II, as the two valence edges are nearly level"}, "standard_errors": {}, "definitions": {"valence_offset_eV": "The film's valence edge less the substrate's.", "conduction_offset_eV": "The film's conduction edge less the substrate's.", "work_of_separation_J_per_m2": "The energy to part the interface into two relaxed slabs, with the film still strained.", "shortest_distance_across_A": "The shortest distance between an atom of the substrate and one of the film.", "interface_dipole_eV": "How far joining raises the film's levels against the substrate's, from where a common vacuum level puts them."}, "search": ["the learned potential PET-MAD, with D3's dispersion, relaxed 32 placings, and has a work of separation of 1.83 J/m² for this one", "SrGd₂O₄ ends, before relaxing and in one cell of its face, in O, O at 0.4 Å, Sr at 0.8 Å, Gd₂ at 1.3 Å", "HfO₂ ends, before relaxing and in one cell of its face, in O, HfO at 0.7 Å, HfO at 1.1 Å, O₂ at 1.9 Å (the cut goes through a plane of O₂, and leaves it partly filled, with O)", "the potential has no spin, and was given Y in place of Gd"], "other_endings": [], "bonding": "shortest distance across 2.04 Å (Hf–O, the film's atom first); contacts within 1.17 times their covalent radii and 0.7 Å of both atoms' shortest: Hf–O 4.3 per nm² at 2.04–2.08 Å, O–Gd 1.4 per nm² at 2.16 Å, O–Sr 5.8 per nm² at 2.34–3.05 Å", "structure": {"cell_A": [[6.901, 0.0, 0.0], [0.0, 10.054, 0.0], [0.0, 0.0, 57.6]], "symbols": "O O Sr Gd Gd O O O O Gd Gd Sr O O O O Sr Gd Gd O O O O Gd Gd Sr O O O O Sr Gd Gd O O O O Gd Gd Sr O O O O Sr Gd Gd O O O O Gd Gd Sr O O O O Sr Gd Gd O O O O Gd Gd Sr O O O O Sr Gd Gd O O O O Gd Gd Sr O O O O Sr Gd Gd O O O O Gd Gd Sr O O O O Sr Gd Gd O O O O Gd Gd Sr O O O Hf O O Hf O O Hf O O Hf O O Hf O O Hf O O Hf O O Hf O O Hf O O Hf O O Hf O O Hf O O Hf O O Hf O O Hf O O Hf O O Hf O O Hf O O Hf O O Hf O O Hf O O Hf O O Hf O O Hf O O Hf O O Hf O O Hf O O Hf O O Hf O O Hf O O Hf O O Hf O O Hf O O Hf O O Hf O O Hf O O Hf O O Hf O O Hf O O Hf O", "substrate_atoms": 112, "positions_from_the_learned_potential_A": [[0.86, 5.3, 7.03], [2.59, 2.18, 7.66], [0.86, 7.5, 7.79], [2.59, 4.38, 7.96], [0.86, 0.98, 8.16], [2.59, 9.36, 8.26], [2.59, 6.48, 9.28], [0.86, 3.81, 9.64], [0.86, 0.71, 10.29], [2.59, 9.22, 10.68], [0.86, 5.78, 10.72], [2.59, 2.59, 11.06], [0.86, 7.95, 11.49], [2.59, 5.13, 11.93], [2.59, 0.11, 12.72], [0.86, 2.87, 13.17], [2.59, 7.54, 13.53], [0.86, 0.75, 13.97], [2.59, 4.19, 13.99], [0.86, 5.76, 14.37], [0.86, 8.74, 15.1], [2.59, 1.31, 15.54], [2.59, 4.3, 16.27], [0.86, 5.86, 16.65], [2.59, 9.31, 16.67], [0.86, 2.51, 17.11], [2.59, 7.18, 17.47], [0.86, 9.95, 17.92], [0.86, 4.92, 18.71], [2.59, 2.15, 19.16], [0.86, 7.54, 19.52], [2.59, 4.28, 19.96], [0.86, 0.83, 19.98], [2.59, 9.33, 20.36], [2.59, 6.34, 21.09], [0.86, 3.72, 21.53], [0.86, 0.73, 22.26], [2.59, 9.22, 22.64], [0.86, 5.77, 22.66], [2.59, 2.51, 23.1], [0.86, 7.9, 23.46], [2.59, 5.13, 23.91], [2.6, 0.05, 24.7], [0.86, 2.88, 25.13], [2.53, 7.54, 25.59], [0.89, 0.77, 25.93], [2.55, 4.18, 25.91], [0.8, 5.73, 26.33], [0.76, 8.88, 27.11], [2.62, 1.24, 27.44], [2.69, 4.28, 28.12], [0.7, 5.86, 28.61], [2.69, 9.28, 28.59], [1.01, 2.6, 29.24], [2.44, 7.14, 28.6], [1.14, 10.02, 29.98], [4.31, 5.3, 7.03], [6.04, 2.18, 7.66], [4.31, 7.5, 7.79], [6.04, 4.38, 7.96], [4.31, 0.98, 8.16], [6.04, 9.36, 8.26], [6.04, 6.48, 9.28], [4.31, 3.81, 9.64], [4.31, 0.71, 10.29], [6.04, 9.22, 10.68], [4.31, 5.78, 10.72], [6.04, 2.59, 11.06], [4.31, 7.95, 11.49], [6.04, 5.13, 11.93], [6.04, 0.11, 12.72], [4.31, 2.87, 13.17], [6.04, 7.54, 13.53], [4.31, 0.75, 13.97], [6.04, 4.19, 13.99], [4.31, 5.76, 14.37], [4.31, 8.74, 15.1], [6.04, 1.31, 15.54], [6.04, 4.3, 16.27], [4.31, 5.86, 16.65], [6.04, 9.31, 16.67], [4.31, 2.51, 17.11], [6.04, 7.18, 17.47], [4.31, 9.95, 17.92], [4.31, 4.92, 18.71], [6.04, 2.15, 19.16], [4.31, 7.54, 19.52], [6.04, 4.28, 19.96], [4.31, 0.83, 19.98], [6.04, 9.33, 20.36], [6.04, 6.34, 21.09], [4.31, 3.72, 21.53], [4.31, 0.73, 22.26], [6.04, 9.22, 22.64], [4.31, 5.77, 22.66], [6.04, 2.51, 23.1], [4.31, 7.9, 23.46], [6.04, 5.13, 23.91], [6.06, 0.13, 24.66], [4.29, 2.86, 25.16], [6.03, 7.6, 25.5], [4.34, 0.73, 25.91], [6.02, 4.2, 25.93], [4.3, 5.81, 26.19], [4.49, 8.78, 27.14], [6.08, 1.33, 27.43], [5.91, 4.34, 28.14], [4.15, 5.92, 28.32], [6.17, 9.61, 28.68], [4.37, 2.53, 28.94], [5.63, 6.61, 29.89], [4.35, 0.05, 29.72], [4.04, 8.77, 50.57], [5.83, 8.34, 49.69], [1.0, 9.42, 49.69], [0.6, 1.99, 49.52], [2.54, 3.11, 49.35], [4.5, 2.03, 48.91], [5.7, 9.68, 48.32], [0.78, 0.54, 48.02], [2.87, 9.46, 47.81], [2.35, 1.89, 47.52], [4.35, 0.86, 47.3], [6.29, 1.65, 46.88], [0.67, 9.18, 46.45], [2.56, 8.42, 45.9], [4.63, 9.44, 45.72], [4.12, 1.97, 45.52], [6.2, 3.02, 45.4], [1.23, 2.29, 44.8], [2.44, 9.84, 44.48], [4.38, 0.49, 43.91], [6.44, 9.51, 43.75], [5.92, 1.91, 43.55], [1.08, 0.87, 43.38], [3.02, 1.58, 42.82], [4.23, 9.12, 42.49], [6.18, 8.41, 41.93], [1.34, 9.45, 41.77], [0.81, 1.97, 41.56], [2.87, 3.01, 41.4], [4.82, 2.29, 40.84], [6.03, 9.84, 40.52], [1.07, 0.49, 39.95], [3.13, 9.51, 39.79], [2.61, 1.91, 39.58], [4.67, 0.87, 39.42], [6.61, 1.58, 38.85], [0.92, 9.12, 38.53], [2.87, 8.41, 37.97], [4.93, 9.45, 37.81], [4.4, 1.97, 37.6], [6.46, 3.01, 37.44], [1.5, 2.29, 36.88], [2.72, 9.84, 36.55], [4.65, 0.51, 35.98], [6.71, 9.53, 35.84], [6.21, 1.93, 35.61], [1.35, 0.89, 35.44], [3.26, 1.62, 34.91], [4.57, 9.23, 34.46], [6.5, 8.44, 34.03], [1.54, 9.41, 33.89], [1.06, 1.9, 33.51], [3.19, 2.94, 33.37], [5.1, 2.17, 33.02], [6.42, 9.64, 32.3], [1.46, 0.42, 31.96], [3.22, 9.51, 32.03], [2.84, 1.92, 31.52], [4.87, 0.71, 31.62], [6.1, 1.78, 30.5], [4.04, 3.75, 50.57], [5.83, 3.31, 49.69], [1.0, 4.39, 49.69], [0.6, 7.01, 49.52], [2.54, 8.14, 49.35], [4.5, 7.06, 48.91], [5.7, 4.66, 48.32], [0.78, 5.56, 48.02], [2.87, 4.43, 47.81], [2.35, 6.92, 47.52], [4.35, 5.89, 47.3], [6.29, 6.68, 46.88], [0.67, 4.15, 46.45], [2.56, 3.39, 45.9], [4.63, 4.42, 45.72], [4.12, 6.99, 45.52], [6.2, 8.05, 45.4], [1.23, 7.32, 44.8], [2.44, 4.81, 44.48], [4.38, 5.52, 43.91], [6.44, 4.48, 43.75], [5.92, 6.94, 43.55], [1.08, 5.9, 43.38], [3.02, 6.61, 42.82], [4.23, 4.1, 42.49], [6.18, 3.39, 41.93], [1.34, 4.42, 41.77], [0.81, 6.99, 41.56], [2.87, 8.03, 41.4], [4.82, 7.32, 40.84], [6.03, 4.81, 40.52], [1.07, 5.52, 39.95], [3.13, 4.48, 39.79], [2.61, 6.94, 39.58], [4.67, 5.9, 39.42], [6.61, 6.61, 38.85], [0.92, 4.1, 38.53], [2.87, 3.39, 37.97], [4.93, 4.42, 37.81], [4.4, 6.99, 37.6], [6.46, 8.03, 37.44], [1.5, 7.32, 36.88], [2.72, 4.81, 36.55], [4.66, 5.51, 35.97], [6.72, 4.48, 35.79], [6.21, 6.96, 35.61], [1.37, 5.9, 35.46], [3.3, 6.64, 34.93], [4.55, 4.14, 34.48], [6.46, 3.39, 33.97], [1.67, 4.33, 33.88], [1.1, 6.95, 33.59], [3.14, 8.05, 33.46], [5.15, 7.31, 32.99], [6.43, 4.84, 32.49], [1.65, 5.42, 32.11], [3.52, 4.45, 31.9], [2.98, 6.89, 31.75], [4.93, 5.92, 31.66], [1.14, 4.77, 30.37]], "relaxed_positions_A": [[0.86, 5.3, 7.03], [2.59, 2.18, 7.66], [0.86, 7.5, 7.79], [2.59, 4.38, 7.96], [0.86, 0.98, 8.16], [2.59, 9.36, 8.26], [2.59, 6.48, 9.28], [0.86, 3.81, 9.64], [0.86, 0.71, 10.29], [2.59, 9.22, 10.68], [0.86, 5.78, 10.72], [2.59, 2.59, 11.06], [0.86, 7.95, 11.49], [2.59, 5.13, 11.93], [2.59, 0.11, 12.72], [0.86, 2.87, 13.17], [2.59, 7.54, 13.53], [0.86, 0.75, 13.97], [2.59, 4.19, 13.99], [0.86, 5.76, 14.37], [0.86, 8.74, 15.1], [2.59, 1.31, 15.54], [2.59, 4.3, 16.27], [0.86, 5.86, 16.65], [2.59, 9.31, 16.67], [0.86, 2.51, 17.11], [2.59, 7.18, 17.47], [0.86, 9.95, 17.92], [0.86, 4.92, 18.71], [2.59, 2.15, 19.16], [0.86, 7.54, 19.52], [2.59, 4.28, 19.96], [0.86, 0.83, 19.98], [2.59, 9.33, 20.36], [2.59, 6.34, 21.09], [0.86, 3.72, 21.53], [0.86, 0.73, 22.26], [2.59, 9.22, 22.64], [0.86, 5.77, 22.66], [2.59, 2.51, 23.1], [0.86, 7.9, 23.46], [2.59, 5.13, 23.91], [2.61, 0.02, 24.76], [0.85, 2.87, 25.12], [2.53, 7.54, 25.56], [0.89, 0.76, 25.98], [2.55, 4.18, 25.95], [0.82, 5.75, 26.35], [0.78, 8.82, 27.16], [2.62, 1.3, 27.5], [2.66, 4.36, 28.19], [0.74, 5.87, 28.66], [2.68, 9.32, 28.7], [0.93, 2.6, 29.29], [2.45, 7.18, 28.83], [1.12, 10.12, 30.08], [4.31, 5.3, 7.03], [6.04, 2.18, 7.66], [4.31, 7.5, 7.79], [6.04, 4.38, 7.96], [4.31, 0.98, 8.16], [6.04, 9.36, 8.26], [6.04, 6.48, 9.28], [4.31, 3.81, 9.64], [4.31, 0.71, 10.29], [6.04, 9.22, 10.68], [4.31, 5.78, 10.72], [6.04, 2.59, 11.06], [4.31, 7.95, 11.49], [6.04, 5.13, 11.93], [6.04, 0.11, 12.72], [4.31, 2.87, 13.17], [6.04, 7.54, 13.53], [4.31, 0.75, 13.97], [6.04, 4.19, 13.99], [4.31, 5.76, 14.37], [4.31, 8.74, 15.1], [6.04, 1.31, 15.54], [6.04, 4.3, 16.27], [4.31, 5.86, 16.65], [6.04, 9.31, 16.67], [4.31, 2.51, 17.11], [6.04, 7.18, 17.47], [4.31, 9.95, 17.92], [4.31, 4.92, 18.71], [6.04, 2.15, 19.16], [4.31, 7.54, 19.52], [6.04, 4.28, 19.96], [4.31, 0.83, 19.98], [6.04, 9.33, 20.36], [6.04, 6.34, 21.09], [4.31, 3.72, 21.53], [4.31, 0.73, 22.26], [6.04, 9.22, 22.64], [4.31, 5.77, 22.66], [6.04, 2.51, 23.1], [4.31, 7.9, 23.46], [6.04, 5.13, 23.91], [6.06, 0.11, 24.71], [4.3, 2.84, 25.15], [6.04, 7.59, 25.5], [4.34, 0.73, 25.98], [6.03, 4.2, 25.95], [4.3, 5.82, 26.19], [4.49, 8.7, 27.24], [6.09, 1.3, 27.54], [5.89, 4.33, 28.2], [4.18, 6.01, 28.35], [6.16, 9.51, 28.77], [4.35, 2.58, 29.04], [5.67, 6.69, 29.97], [4.36, 0.13, 29.8], [4.03, 8.82, 50.64], [5.82, 8.39, 49.76], [0.98, 9.47, 49.77], [0.58, 2.04, 49.6], [2.53, 3.16, 49.42], [4.48, 2.08, 48.98], [5.69, 9.73, 48.39], [0.76, 0.59, 48.1], [2.86, 9.51, 47.88], [2.34, 1.94, 47.59], [4.34, 0.92, 47.38], [6.27, 1.7, 46.96], [0.66, 9.23, 46.53], [2.54, 8.47, 45.98], [4.61, 9.5, 45.8], [4.1, 2.02, 45.6], [6.19, 3.07, 45.47], [1.21, 2.35, 44.88], [2.43, 9.89, 44.55], [4.37, 0.54, 43.98], [6.43, 9.56, 43.82], [5.91, 1.96, 43.62], [1.06, 0.92, 43.46], [3.01, 1.63, 42.89], [4.22, 9.17, 42.57], [6.17, 8.46, 42.0], [1.32, 9.5, 41.84], [0.8, 2.02, 41.64], [2.86, 3.06, 41.48], [4.8, 2.35, 40.91], [6.01, 9.89, 40.59], [1.06, 0.54, 40.02], [3.11, 9.56, 39.86], [2.6, 1.96, 39.66], [4.65, 0.92, 39.5], [6.59, 1.63, 38.93], [0.91, 9.17, 38.61], [2.85, 8.46, 38.04], [4.91, 9.5, 37.88], [4.39, 2.02, 37.67], [6.44, 3.06, 37.51], [1.49, 2.35, 36.95], [2.7, 9.89, 36.63], [4.64, 0.56, 36.05], [6.69, 9.58, 35.92], [6.2, 1.98, 35.69], [1.34, 0.94, 35.52], [3.25, 1.66, 34.99], [4.56, 9.28, 34.53], [6.5, 8.48, 34.1], [1.54, 9.46, 33.98], [1.05, 1.95, 33.6], [3.19, 2.99, 33.46], [5.1, 2.2, 33.15], [6.41, 9.69, 32.38], [1.46, 0.48, 32.05], [3.2, 9.54, 32.08], [2.86, 1.96, 31.63], [4.86, 0.78, 31.72], [6.06, 1.9, 30.64], [4.03, 3.8, 50.64], [5.82, 3.36, 49.76], [0.98, 4.44, 49.77], [0.58, 7.07, 49.6], [2.53, 8.19, 49.42], [4.48, 7.11, 48.98], [5.69, 4.71, 48.39], [0.76, 5.61, 48.1], [2.86, 4.48, 47.88], [2.34, 6.97, 47.59], [4.34, 5.94, 47.38], [6.27, 6.73, 46.96], [0.66, 4.21, 46.53], [2.54, 3.44, 45.98], [4.61, 4.47, 45.8], [4.1, 7.04, 45.6], [6.19, 8.1, 45.47], [1.21, 7.37, 44.88], [2.43, 4.86, 44.55], [4.37, 5.57, 43.98], [6.43, 4.53, 43.82], [5.91, 6.99, 43.62], [1.06, 5.95, 43.46], [3.01, 6.66, 42.89], [4.22, 4.15, 42.57], [6.17, 3.44, 42.0], [1.32, 4.48, 41.84], [0.8, 7.04, 41.64], [2.86, 8.08, 41.48], [4.8, 7.37, 40.91], [6.01, 4.86, 40.59], [1.06, 5.57, 40.02], [3.11, 4.53, 39.86], [2.6, 6.99, 39.66], [4.65, 5.95, 39.5], [6.59, 6.66, 38.93], [0.91, 4.15, 38.61], [2.85, 3.44, 38.04], [4.91, 4.48, 37.88], [4.39, 7.04, 37.67], [6.44, 8.08, 37.51], [1.49, 7.37, 36.95], [2.7, 4.86, 36.63], [4.65, 5.57, 36.04], [6.72, 4.54, 35.87], [6.2, 7.0, 35.68], [1.36, 5.95, 35.53], [3.3, 6.69, 35.0], [4.53, 4.19, 34.57], [6.45, 3.44, 34.04], [1.67, 4.38, 33.96], [1.09, 7.0, 33.66], [3.13, 8.09, 33.53], [5.16, 7.36, 33.06], [6.42, 4.9, 32.59], [1.65, 5.45, 32.17], [3.54, 4.5, 31.98], [2.99, 6.92, 31.82], [4.93, 5.98, 31.73], [1.12, 4.75, 30.47]], "largest_force_eV_per_A": 0.031}, "notes_on_the_results": {"warnings": ["HfO₂'s bare levels, and so the dipole, are those of its partly filled plane, and may be far from a real surface's. So may the line-up, where the crystals hardly bond.", "The joined cell has rearranged, moving an atom of O in HfO₂ by 2.3 Å, and another search could end elsewhere.", "The crystals have begun to react or mix, and the values include that. These atoms have lost at least half of their shortest bonds to their own crystal, and are bonded to the other: 1 O of HfO₂ (from Hf to Sr) and 1 O of HfO₂ (from Hf to Gd)."]}, "run_times": ["structure search with the learned potential PET-MAD and D3 (232 atoms): 831 s on 16 vCPUs (Intel Xeon).", "r²SCAN+rVV10 potentials and edges of a bulk crystal in our DFT code (28 atoms): 7 s on 16 vCPUs (AMD EPYC).", "HSE06 band edges of a bulk crystal in our DFT code (28 atoms): 85 s on 60 vCPUs (AMD EPYC).", "r²SCAN+rVV10 potentials and edges of a bulk crystal in our DFT code (12 atoms): 13 s on 16 vCPUs (AMD EPYC).", "HSE06 band edges of a bulk crystal in our DFT code (12 atoms): 9 s on 16 vCPUs (AMD EPYC).", "r²SCAN+rVV10 relaxation of a slab in our DFT code, 2 runs (112 to 232 atoms): 260 to 3,389 s each on 16 vCPUs (AMD EPYC).", "r²SCAN+rVV10 single point of a slab in our DFT code, 2 runs (112 to 232 atoms): 195 to 2,163 s each on 16 vCPUs (AMD EPYC).", "r²SCAN+rVV10 relaxation of a slab in our DFT code (120 atoms): 102 s on 16 vCPUs (AMD EPYC).", "r²SCAN+rVV10 single point of a slab in our DFT code (120 atoms): 109 s on 16 vCPUs (AMD EPYC)."]}